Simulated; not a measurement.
{"reaction": "SiHBr3 + H2 → SiH2Br2 + HBr", "what": "Hydrogenolysis in the gas: one H of H2 takes the place of Br on Si, and that leaves with the other.", "about": "One reaction of two uncharged molecules in the gas. The first is a precursor for atomic layer or chemical vapour deposition, a fragment of one or the product of its earlier exchanges, and the other a co-reactant, etchant, by-product or radical that it may meet. Such reactions run where doses overlap, and are only analogues of those on a surface. The reaction was listed by rule, so the same pair may react faster in another way, and its molecules may never have been made. Each is taken as a monomer, though some, such as BH3 and many of Al's, dimerise. Formulas show which atoms are joined, and no multiple bonds.", "method": {"program": "PySCF 2.15.1, in Gaussian basis sets with density fitting. Elements beyond Kr have scalar-relativistic core potentials, and lighter ones no relativity.", "search": "The learned potential OrbMol-v2 searched each molecule's shapes, conformers and spins. It sought the path from random guesses with the bonds half made, and by drawing the free molecules together, and followed each saddle down on both sides. Isomers of one complex are taken to interconvert freely.", "structures": "The lowest few forms of each molecule and the lowest path's saddles were relaxed in ωB97X-D3(BJ), in def2-TZVP with def2-SVP on C and H. So were that path's intermediates, and the reactants' complex and the deepest one where the potential binds them by over 34 kJ/mol, in one whole spin. That functional also gave the harmonic vibrations (by finite differences), the dipoles, the Mayer bond orders and the Hirshfeld charges, whose free atoms are spherical, spin-restricted Hartree–Fock ones.", "energies": "Single points on those structures in def2-TZVPD, with no counterpoise correction. ωB97M-V is the main method, and each molecule has the spin that is lowest in it. Open shells are unrestricted, and so is a singlet saddle, pair's complex or molecule with a partly filled d shell, where ωB97X-D3(BJ) finds that lower. Those states were tested for stability only in that functional, from which the others start. The d⁰ molecules of Cr, Ru and Os were tested too, unless a doubt says otherwise, but are taken as open shells only where all four functionals prefer that by 8 kJ/mol or more, since exact exchange favours it. Other singlet molecules are restricted and untested. r²SCAN has no exact exchange, and usually puts barriers too low. Spin–orbit coupling is left out, but for the levels of free O, OH and halogen atoms, which are from separate first-order PBE0 runs in our DFT code.", "CCSD(T)": "On restricted Hartree–Fock orbitals with a frozen core, in def2-TZVPP, plus MP2's change on going to def2-QZVPP. It isn't extrapolated to a complete basis. Transition metals' outer s and p shells, and the d shells of Ga to Br and In to I, are correlated in these valence bases with no counterpoise correction, which overbinds their saddles and complexes (by up to 26 kJ/mol, or 39%, in a few tests in MP2).", "thermal_terms": "Ideal gases at 1 bar, of rigid rotors with unscaled harmonic vibrations, each in one conformer. The entropy of modes under about 100 cm⁻¹ is damped by Grimme's formula. All the methods share these terms.", "rates": "Transition-state theory from the free reactants over each saddle, with Eckart's tunnelling. That is in series with their meeting, as hard spheres 5 Å across, and with the products' parting, by detailed balance with such a meeting (or for a single product, with its falling apart at kT/h). They're forward rates, in the limit of high pressure, with any complex in a steady state. An error of 10 kJ/mol changes one eightfold at 300 °C. The shared entropies' error can be tenfold too, and isn't in the spread."}, "known_errors": ["Against measurements on small molecules, ωB97M-V missed three of our five marks. Its reaction enthalpies are off by 7 kJ/mol on average (8%) in 27 cases with no transition metal, which passed, and by 20 (24%) in 14 with one, which missed. Its 16 rates of abstraction are off threefold on average, which passed. Its 12 other rates are off twentyfold, and their changes between like cases by 106%, which missed. The worst are its only two of transition metals: Ti(NMe2)4 with NH3 is ten million times too slow, for no known reason, and Fe(CO)4 with H2, which changes spin, 20,000 times too fast. Its 20 activation energies are off by 7 kJ/mol (42%), which missed. In that order CCSD(T), which lacks that Ti case, is off by 6%, 16%, elevenfold, eightfold and 21%. Four more cases have no calculated rate. Nearly all the rates are of silanes and germanes, and none is of Mo, W, Ru, Rh or Ir, nor of an exchange between centres, a silylation, an addition to an oxo or a transfer of O.", "In 47 random cases with a rate, most of them small, a separate search from other random starts gave one over ten times higher in 1 (2%), by 300,000 times, and over ten times lower in 2.", "DFT refines only the potential's lowest saddle for a stage, unless that fails. "], "molecules": {"SiHBr3": {"spin": "singlet", "reacting_bonds": ["Si–Br 2.19 Å, order 1.22"], "charges_e": ["Si +0.28"], "dipole_D": 0.7, "symmetry_number": 3}, "H2": {"spin": "singlet", "reacting_bonds": ["H–H 0.76 Å, order 1.00"], "dipole_D": 0.0, "symmetry_number": 2}, "SiH2Br2": {"spin": "singlet", "reacting_bonds": ["Si–H 1.47 Å, order 0.95"], "charges_e": ["Si +0.30"], "dipole_D": 1.16, "symmetry_number": 2}, "HBr": {"spin": "singlet", "reacting_bonds": ["H–Br 1.42 Å, order 0.99"], "dipole_D": 0.95, "symmetry_number": 1}}, "reaction_enthalpy_at_298_K_kJ_mol": {"ωB97M-V": 73.3, "PW6B95-D3(BJ)": 76.1, "PBE0-D3(BJ)": 74.2, "r²SCAN-D4": 78.8, "CCSD(T)": 72.5, "range": "6.3 kJ/mol, 8% of their mean size", "signs": "agree"}, "of_which_zero_point_kJ_mol": 7.9, "reaction_entropy_at_298_K_J_mol_K": 30.3, "ωB97M-V_reaction_free_energy_at_1_bar_kJ_mol": {"100 °C": 61.9, "200 °C": 59.0, "300 °C": 56.3, "400 °C": 53.7}, "paths": [{"whole_spin": "singlet", "tries": 192, "path": "The lowest found. A lower one may exist.", "stages": [{"saddle_between": "the reactants' complex and the products' complex, by descents in DFT", "imaginary_mode_cm-1": "825i", "enthalpy_over_the_free_reactants_at_298_K_kJ_mol": {"ωB97M-V": 226.8, "PW6B95-D3(BJ)": 217.9, "PBE0-D3(BJ)": 205.4, "r²SCAN-D4": 207.6, "CCSD(T)": 232.2, "range": "26.8 kJ/mol, 12% of their mean size", "signs": "agree"}, "of_which_zero_point_kJ_mol": 9.5, "entropy_at_298_K_J_mol_K": -103.5, "parting": ["Si–Br 2.61 Å, order 0.65", "H–H 0.92 Å, order 0.44"], "forming": ["Si–H 1.67 Å, order 0.44", "H–Br 1.84 Å, order 0.28"], "other_bonds_between_the_two": ["Si–H 1.79 Å, order 0.23"], "charge_on_the_first_reactants_atoms_e": -0.11, "structure_Å": "Br 0.00 0.00 0.00; Si -1.93 -0.87 0.50; H -2.55 -0.72 1.82; Br -1.55 -3.08 0.46; Br -3.21 1.34 -0.04; H -2.80 -1.21 -0.89; H -3.07 -0.34 -0.78"}]}], "rates": {"°C": [100, 200, 300, 400], "log10_rate_constant_cm3_per_molecule_and_s": {"ωB97M-V": [-43.4, -36.6, -32.2, -29.1], "PW6B95-D3(BJ)": [-42.1, -35.6, -31.4, -28.4], "PBE0-D3(BJ)": [-40.4, -34.2, -30.2, -27.4], "r²SCAN-D4": [-40.7, -34.5, -30.4, -27.6], "CCSD(T)": [-44.1, -37.2, -32.7, -29.5], "range": [3.7, 3.0, 2.5, 2.1]}, "ωB97M-V_log10_chance_per_collision": [-34.6, -27.9, -23.5, -20.4], "ωB97M-V_limited_at_300_°C_by": "a saddle", "ωB97M-V_tunnelling_factor_at_the_highest_saddle": [1.6, 1.3, 1.2, 1.1]}, "run_times": ["search over shapes, conformers and spins, with the learned potential OrbMol-v2, 4 runs (2 to 5 atoms): 11 to 17 s each on 4 vCPUs (AMD EPYC, Intel Xeon).", "ωB97X-D3(BJ) relaxations and vibrations, and single points in four functionals, in PySCF (5 atoms): 151 s on 8 vCPUs (Intel Xeon).", "ωB97X-D3(BJ) relaxations and vibrations, and single points in four functionals, in PySCF, 3 runs (2 to 5 atoms): 8 to 232 s each on 4 vCPUs (AMD EPYC, Intel Xeon).", "search for a reaction's path, with the learned potential OrbMol-v2, 2 runs (7 atoms): 125 to 208 s each on 16 vCPUs (AMD EPYC).", "ωB97X-D3(BJ) saddle search and vibrations, and single points in four functionals, in PySCF (7 atoms): 926 s on 8 vCPUs (AMD EPYC).", "CCSD(T) in a triple-zeta basis, and MP2 in that and a quadruple-zeta one, in PySCF (7 atoms): 498 s on 16 vCPUs (AMD EPYC).", "CCSD(T) in a triple-zeta basis, and MP2 in that and a quadruple-zeta one, in PySCF, 2 runs (5 atoms): 115 to 291 s each on 8 vCPUs (AMD EPYC).", "CCSD(T) in a triple-zeta basis, and MP2 in that and a quadruple-zeta one, in PySCF, 2 runs (2 atoms): 4 to 6 s each on 4 vCPUs (AMD EPYC)."]}